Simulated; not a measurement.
{"formula": "NaReF8", "space_group": "P4/nmm", "property": "effective masses", "method": {"name": "r²SCAN without spin–orbit coupling or phonons, as the bare bands' conductivity masses, averaged over each edge's carriers at 300 K", "program": "The DFT code and BoltzTraP2 26.3.1"}, "notes": ["A carrier's mass is the harmonic mean over directions.", "The distance to the next band is the least at one k-point, among the states within 0.1 eV of the edge.", "Values are capped at 50 mₑ. A heavier mass is only rough, and the interpolation's noise can make it far too light.", "The remaining notes are on the crystal's structure and ground state.", "The gap of a halide in r²SCAN is typically 25 to 35% too narrow, by our tests."], "caution": "Some of these results are doubtful; see the notes after them.", "structure": {"origin_choice": 2, "cell": {"a": 7.096, "c": 4.804}, "sites": [["Na", "2a", 0.75, 0.25, 0], ["Re", "2c", 0.25, 0.25, 0.4062], ["F", "8i", 0.25, 0.0241, 0.6149], ["F", "8j", 0.0921, 0.0921, 0.1872]], "relaxed_in": "r²SCAN", "starting_structure": "a guess, made by putting other elements into another crystal's structure, and relaxing or resizing it with learned potentials"}, "values": {"electron_mass_mₑ": 9.6, "electron_masses_by_direction_mₑ": {"in the ab plane": "over 50", "along c": 3.4}, "electron_density_of_states_mass_mₑ": 16, "effective_density_of_conduction_states_at_300_K_per_cm3": 1.7e+21, "conduction_bottom_at": "Γ", "distance_to_the_next_conduction_band_eV": 0.0, "hole_mass_mₑ": 7.6, "hole_masses_by_direction_mₑ": {"in the ab plane": 5.2, "along c": "over 50"}, "hole_density_of_states_mass_mₑ": 8.9, "effective_density_of_valence_states_at_300_K_per_cm3": 6.6e+20, "valence_top_at": "Z", "distance_to_the_next_valence_band_eV": 0.06}, "ground_state": {"method": "r²SCAN", "program": "dft", "energy_above_hull_meV_per_atom": 4, "magnetic_order": "none"}, "notes_on_the_results": {"notes": ["Electrons, whose edge lies at Γ: 100 mₑ in the ab plane and 3.40 along c, with a harmonic mean of 9.57. Their density-of-states mass, with all bands and valleys, is 16.3 mₑ. At the edge's own wavevector, the next band lies 0.01 eV higher. Among the states within 0.1 eV of the edge, that vertical distance falls to zero.", "Holes, whose edge lies at Z: 5.21 mₑ in the ab plane and 89 along c, with a harmonic mean of 7.60. Their density-of-states mass, with all bands and valleys, is 8.87 mₑ. At the edge's own wavevector, the next band lies 0.25 eV lower. Among the states within 0.1 eV of the edge, that vertical distance falls to about 0.06 eV."], "on_the_method": {"known_error": "We have no test on bands as narrow as its electrons' and holes', whose masses depend strongly on the functional, and whose real carriers often hop as small polarons."}}, "run_times": {"this_property": ["r²SCAN single point with band energies, 2 runs (20 atoms, 48 k-points): 10 s (bands at 1 k-point) and 15 s (bands at 33 k-points) on 4 vCPUs (Intel Xeon).", "r²SCAN single point with band energies, 4 runs (20 atoms, 48 k-points): from 9 s (bands at 70 k-points) to 38 s (bands at 320 k-points) on 16 vCPUs (Intel Xeon), summing to 84 s.", "BoltzTraP2, band interpolation and Boltzmann transport (20 atoms, 7 bands, 218 irreducible k-points): 4 s on 4 vCPUs (Intel Xeon).", "Together these used 24 vCPU-minutes."]}}